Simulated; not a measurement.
{"series": "Pairs of Ge on a site of C with a defect on a site of C in diamond, at the charge +1", "what_changes": "the partner", "about": "These values are gathered from the members' own records, and the series may have further members that aren't given here. A pair of members is compared in the methods that have both. The methods disagree on it if two put it in opposite orders, each by more than any stated margin, and it's otherwise too close to tell if one is within that margin. Signs are counted likewise. A percentage is null where the mean size is within the margin. Agreement between methods doesn't show that they're right.", "quantities": [{"quantity": "the relaxation volume with the Fermi level tied to the conduction band's edge, in Å³", "methods_and_checks": ["Plane-wave PAW DFT, from supercells' stresses, with each method on its own lattice. Against measurements, and as a share of their mean size, HSE06 missed the volumes of 12 dopants in Si, Ge, GaAs and diamond by 20% on average, the pressure shifts of 16 levels in Si, Ge, GaAs and InP by 19%, and the traceless dipoles of 6 defects in Si and diamond by 26%, with every clear sign right. Most of those levels' shifts are largely the band's own. No other host was checked, and so no oxide or nitride."], "members": [{"member": "Al on a site of C", "HSE06": 18.1, "DD-r²SCAN": 18.2, "r²SCAN": 18.6}, {"member": "B on a site of C", "HSE06": 12.6, "DD-r²SCAN": 12.7, "r²SCAN": 13.0}, {"member": "Mg on a site of C", "HSE06": 18.4, "DD-r²SCAN": 18.5, "r²SCAN": 18.8}, {"member": "N on a site of C", "HSE06": 11.2, "DD-r²SCAN": 11.2, "r²SCAN": 11.5}, {"member": "O on a site of C", "HSE06": 13.6, "DD-r²SCAN": 13.7, "r²SCAN": 14.0}], "agreement": {"margin": 0.7, "all methods": {"on_each_member's_sign": {"agree": 5, "disagree": 0}, "on_each_pair's_order": {"agree": 9, "disagree": 0, "too_close_to_tell": 1}}, "DD-r²SCAN against HSE06": {"on_each_member's_sign": {"agree": 5, "disagree": 0}, "on_each_pair's_order": {"agree": 9, "disagree": 0, "too_close_to_tell": 1}, "mean_difference": 0.08, "mean_absolute_difference_as_percent_of_the_mean_size": 0.5, "mean_absolute_difference_in_changes_between_members_as_percent_of_their_mean_size": 1.0}, "r²SCAN against HSE06": {"on_each_member's_sign": {"agree": 5, "disagree": 0}, "on_each_pair's_order": {"agree": 9, "disagree": 0, "too_close_to_tell": 1}, "mean_difference": 0.4, "mean_absolute_difference_as_percent_of_the_mean_size": 2.7, "mean_absolute_difference_in_changes_between_members_as_percent_of_their_mean_size": 2.0}}}]}